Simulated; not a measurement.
{"material": "P-31m Ta₂N(10-10) on I-43d Bi₄Si₃O₁₂(100)", "family": "metals on semiconductors and insulators", "design": {"substrate": "Bi4Si3O12", "film": "Ta2N", "fit": 1}, "method": "One abrupt interface between two stoichiometric slabs in vacuum, at 0 K, with the film strained to the substrate. Indices are on the axes of each space group's standard setting. Each crystal was relaxed beforehand in r²SCAN+rVV10 in VASP. The learned potential PET-MAD ranked its faces and endings, and with D3 chose the arrangement, and but for magnetic metals and some other magnets set the film's thinning and inner displacements and each slab's far face, which DFT holds as they are. r²SCAN+rVV10 in our DFT code (PAW, 480 eV, dipole correction) relaxed up to 6 Å on each side of the interface, and the same atoms of each slab alone, for up to three pairs of endings. The values are those of the pair with the highest work of separation less the cost of its two cuts, which is the potential's less what the bare slabs gain in DFT. Band edges are those of the unstrained bulk crystals in HSE06, plus any spin–orbit shift, lined up by the atoms' potentials in each slab's middle, and followed to the interface along any field there. The spin–orbit shifts of Bi₄Si₃O₁₂ are HSE06's own, on that build. They're how far the whole zone's edges move, against the mean potential, when the coupling is turned on.", "check_against_measurements": {"summary": "The barriers were compared with published measurements on 249 pairs, whatever face was measured and with a pair's two barriers related by its measured gap, and were 0.45 eV off for electrons and 0.53 for holes (root mean square), with the largest misses on wide gaps. Their differences between two substrates under one metal beat predicting none, though for electrons only narrowly without the gaps of over 5 eV, but those between two metals on one substrate didn't: they were 0.44 eV off against 0.38, though 70% of those measured at 0.2 eV or more had the right sign. The works were compared with those of 62 pairs, mostly from liquid drops on ceramics or glass and then raised by 28% (the median by which the solid metals' calculated surface energies exceed their liquids' measured surface tensions), and were 0.76 J/m² too high on average, most of all on nitrides, SiC and diamond, and their differences were worse than predicting none (1.04 against 0.54 J/m²). The dipole is unchecked. Where two metals' barriers were calculated to differ by 0.65 eV or more, the measured difference was typically a third of that, so a ranking of metals is the calculation's, and may not hold in real contacts. The 25 electron barriers that were calculated at 0.6 eV or less, with 1.5 eV or more for holes, were 0.5 eV too low on average. About a fifth of the library was added after this comparison: most of its magnets, ordered alloys and semimetals, every crystal of over 24 atoms, and those with Pr, Nd or a noble gas. Eleven electron barriers with those metals, seven of them Cr's, were then 0.77 eV off, or 0.43 without Cr on BN, which was 2.2 eV too low. Three more were stopped unfinished.", "properties": {"electron barrier": {"bar": "missed, with an error in a change of substrate of 0.63 eV, against a bar of 0.40 and 1.31 for predicting no change", "least_change_taken_as_resolved": "0.65 eV"}, "hole barrier": {"bar": "missed, with an error in a change of substrate of 0.80 eV, against a bar of 0.40 and 1.71 for predicting no change", "least_change_taken_as_resolved": "0.8 eV"}}, "failed": {"a barrier's change between two metals on one substrate": "an error of 0.44 eV, against a bar of 0.40 and 0.38 for predicting no change", "work of separation": "an error in a change of 1.04 J/m², against a bar of 0.45 and 0.54 for predicting no change"}}, "known_limit": "Against measurements of liquid metals on crystals with a gap, this method's works of separation did worse than predicting no change. They are those of ideal, clean faces, and can be many times the measured ones, above all on diamond, SiC and nitrides.", "warnings": ["Only those faces of Bi₄Si₃O₁₂ that have small cells were tried, so it may have one of lower energy.", "Nothing tests how far the two crystals would react in time, or whether this interface could be grown. Other faces, endings or oxygen contents can give very different values."], "caution": "Some of these results are doubtful; see the notes after them.", "substrate": {"formula": "Bi4Si3O12", "space_group": "I-43d", "lattice_lengths_A": [10.239, 10.239, 10.239], "face": "(100)", "cells_in_the_ending": 1, "outer_planes_before_relaxing": "O, O at 0.6 Å, Si at 1.2 Å, O₃ at 1.7 Å (the cut goes through a plane of Si₂, and leaves it partly filled, with Si)", "on_the_relaxed_bare_face": "each element's outermost atom lies at a depth of 0.0 Å for O, 1.0 Å for Si and 1.4 Å for Bi", "hse06_gap_eV": 4.69, "r2scan_rvv10_gap_without_spin_orbit_coupling_eV": 4.54, "spin_orbit_coupling_included": true, "bare_ionisation_energy_eV": 7.59, "bare_electron_affinity_eV": 2.9}, "film": {"formula": "Ta2N", "space_group": "P-31m", "lattice_lengths_A": [5.279, 5.279, 4.923], "face": "(10-10)", "cells_in_the_ending": 1, "outer_planes_before_relaxing": "Ta₂N, Ta₂N at 1.5 Å", "on_the_relaxed_bare_face": "each element's outermost atom lies at a depth of 0.0 Å for N and 0.1 Å for Ta", "note": "The lattice lengths are the unstrained crystal's, and the bare levels the strained film's.", "bare_work_function_eV": 4.23}, "fit": "4 cells of Ta₂N(10-10) on 1 of Bi₄Si₃O₁₂(100), with [0001] along [001], in 104.8 Å² and 260 atoms; the film is strained by +4.0% and −3.0% in the plane and −0.6% along its normal", "values": {"electron_barrier_eV": 1.92, "hole_barrier_eV": 2.77, "work_of_separation_J_per_m2": 2.97, "shortest_distance_across_A": 1.91, "interface_dipole_eV": -0.6}, "standard_errors": {}, "definitions": {"electron_barrier_eV": "The substrate's conduction edge less the Fermi level.", "hole_barrier_eV": "The Fermi level less the substrate's valence edge.", "work_of_separation_J_per_m2": "The energy to part the interface into two relaxed slabs, with the film still strained.", "shortest_distance_across_A": "The shortest distance between an atom of the substrate and one of the film.", "interface_dipole_eV": "How far joining raises the film's levels against the substrate's, from where a common vacuum level puts them."}, "search": ["the learned potential PET-MAD, with D3's dispersion, relaxed 32 placings, and has a work of separation of 3.06 J/m² for this one", "Bi₄Si₃O₁₂ ends, before relaxing and in one cell of its face, in O, O at 0.6 Å, Si at 1.2 Å, O₃ at 1.7 Å (the cut goes through a plane of Si₂, and leaves it partly filled, with Si)", "Ta₂N ends, before relaxing and in one cell of its face, in Ta₂N, Ta₂N at 1.5 Å"], "other_endings": [], "bonding": "shortest distance across 1.91 Å (Ta–O, the film's atom first); contacts within 1.17 times their covalent radii and 0.7 Å of both atoms' shortest: Ta–O 10.5 per nm² at 1.91–2.20 Å, Ta–Bi 3.8 per nm² at 2.94–3.54 Å", "structure": {"cell_A": [[10.239, 0.0, 0.0], [0.0, 10.239, 0.0], [0.0, 0.0, 48.0]], "symbols": "O O Si O O O Bi Bi O Si O O Bi Bi O O O O Si Si O O O O Bi Bi O O Si O O Bi Bi O O O O Si Si O O O O Bi Bi O O Si O O Bi Bi O O O O Si Si O O O O Bi Bi O O Si O O Bi Bi O O O O Si Si O O O O Bi Bi O O Si O O Bi Bi O O O O Si Si O O O O Bi Bi O O Si O O Bi Bi O O O O Si Si O O O O Bi Bi O O Si O O Bi Bi O O O O Si Si O O O O Bi Bi O O Si O Bi Bi O O O Si O O Ta Ta N Ta Ta N Ta Ta N Ta Ta N Ta Ta N Ta Ta N Ta Ta N Ta Ta N Ta Ta N Ta Ta N Ta Ta N Ta Ta N Ta Ta N Ta Ta N Ta Ta N Ta Ta N Ta Ta N Ta Ta N Ta Ta N Ta Ta N Ta Ta N Ta Ta N Ta Ta N Ta Ta N Ta Ta N Ta Ta N Ta Ta N Ta Ta N Ta Ta N Ta Ta N Ta Ta N Ta Ta N Ta Ta N Ta Ta N Ta Ta N Ta Ta N", "substrate_atoms": 152, "positions_from_the_learned_potential_A": [[3.49, 2.33, 6.66], [5.06, 0.03, 6.7], [4.61, 1.43, 7.36], [4.05, 5.01, 7.8], [1.18, 4.82, 7.92], [3.74, 0.78, 8.66], [1.82, 2.1, 8.17], [3.84, 8.92, 7.92], [5.82, 2.28, 8.11], [2.65, 5.07, 8.6], [5.63, 8.19, 8.56], [9.8, 1.55, 8.56], [9.57, 5.41, 9.29], [5.77, 4.24, 8.91], [7.5, 6.41, 9.24], [8.19, 3.72, 8.92], [2.71, 3.66, 9.55], [2.65, 6.43, 9.47], [9.01, 2.44, 9.59], [6.51, 7.58, 9.77], [1.73, 1.22, 10.35], [3.14, 9.02, 10.18], [7.3, 8.87, 10.46], [8.12, 1.49, 10.58], [9.4, 9.43, 10.66], [5.98, 0.85, 10.6], [10.0, 3.43, 10.57], [5.53, 6.95, 10.93], [2.54, 0.01, 11.06], [5.63, 3.02, 11.04], [9.67, 7.29, 11.1], [1.87, 3.36, 11.57], [3.34, 6.97, 11.4], [3.84, 4.78, 11.83], [1.18, 5.47, 11.7], [1.36, 9.54, 11.98], [3.79, 0.63, 11.93], [0.01, 6.4, 12.33], [5.08, 3.88, 12.33], [8.9, 9.62, 12.71], [6.46, 0.61, 12.71], [9.02, 5.5, 12.94], [6.34, 4.73, 12.94], [6.85, 6.85, 13.16], [8.51, 3.39, 13.16], [0.61, 7.29, 13.55], [4.51, 2.95, 13.55], [7.68, 0.0, 13.61], [0.39, 3.17, 13.67], [4.73, 7.06, 13.67], [4.29, 0.83, 14.06], [0.83, 9.41, 14.06], [2.17, 1.34, 14.27], [2.95, 8.9, 14.27], [7.06, 9.02, 14.5], [8.29, 1.22, 14.5], [3.84, 7.68, 14.89], [1.28, 2.56, 14.89], [7.06, 6.34, 15.27], [8.29, 3.9, 15.27], [2.17, 3.78, 15.5], [2.95, 6.46, 15.5], [4.29, 4.29, 15.72], [0.83, 5.95, 15.72], [4.73, 8.29, 16.11], [0.39, 1.95, 16.11], [7.68, 5.12, 16.17], [0.61, 8.06, 16.23], [4.51, 2.17, 16.23], [6.85, 8.51, 16.62], [8.51, 1.73, 16.62], [9.02, 9.85, 16.83], [6.34, 0.39, 16.83], [6.46, 4.51, 17.06], [8.9, 5.73, 17.06], [5.12, 1.28, 17.45], [10.24, 8.96, 17.45], [3.78, 4.51, 17.83], [1.34, 5.73, 17.83], [3.9, 0.39, 18.06], [1.22, 9.85, 18.06], [1.73, 1.73, 18.28], [3.39, 8.51, 18.28], [5.73, 2.17, 18.67], [9.62, 8.06, 18.67], [2.56, 5.12, 18.73], [5.5, 8.29, 18.79], [9.85, 1.95, 18.79], [9.41, 5.95, 19.18], [5.95, 4.29, 19.18], [7.29, 6.46, 19.39], [8.06, 3.78, 19.39], [1.95, 3.9, 19.62], [3.17, 6.34, 19.62], [8.96, 2.56, 20.01], [6.4, 7.68, 20.01], [1.95, 1.22, 20.39], [3.17, 9.02, 20.39], [7.29, 8.9, 20.62], [8.06, 1.34, 20.62], [9.41, 9.41, 20.84], [5.95, 0.83, 20.84], [9.85, 3.17, 21.22], [5.5, 7.06, 21.22], [2.56, 0.0, 21.29], [5.73, 2.95, 21.35], [9.62, 7.29, 21.35], [1.73, 3.39, 21.74], [3.39, 6.85, 21.74], [3.9, 4.73, 21.95], [1.22, 5.5, 21.95], [1.34, 9.62, 22.14], [3.77, 0.57, 22.25], [0.03, 6.45, 22.54], [5.14, 3.86, 22.57], [8.91, 9.62, 23.01], [6.51, 0.88, 22.97], [9.27, 5.61, 23.54], [6.37, 4.73, 23.17], [6.66, 7.05, 23.79], [8.26, 3.36, 23.97], [0.79, 7.4, 23.65], [4.52, 2.89, 23.76], [7.72, 0.05, 23.88], [10.11, 3.68, 25.31], [4.56, 6.92, 24.3], [4.7, 0.85, 24.18], [0.96, 9.42, 24.33], [2.08, 2.46, 26.22], [2.52, 8.23, 25.42], [6.71, 9.22, 24.58], [8.32, 1.26, 24.75], [3.41, 6.88, 25.47], [0.61, 2.98, 26.61], [7.17, 6.61, 25.83], [7.19, 3.95, 25.72], [0.83, 4.27, 27.68], [2.46, 5.52, 25.27], [3.76, 3.69, 26.65], [0.3, 5.99, 25.5], [4.0, 6.63, 26.99], [9.97, 1.86, 27.35], [7.14, 5.26, 26.64], [10.19, 7.19, 27.7], [5.0, 9.21, 27.35], [6.31, 1.68, 27.35], [9.69, 8.59, 25.65], [5.92, 5.11, 27.79], [8.36, 5.15, 27.76], [9.95, 8.73, 27.22], [1.08, 9.57, 27.62], [8.82, 9.66, 27.94], [7.18, 9.4, 41.2], [9.36, 6.08, 41.2], [8.27, 7.74, 41.34], [9.57, 8.61, 39.82], [6.98, 6.87, 39.82], [5.71, 0.06, 39.91], [9.57, 6.01, 38.33], [6.97, 9.47, 38.33], [8.27, 7.74, 38.3], [6.98, 6.89, 36.79], [9.57, 8.58, 36.79], [8.27, 0.06, 36.81], [9.55, 6.05, 35.29], [6.99, 9.43, 35.29], [5.71, 7.74, 35.29], [9.57, 8.59, 33.79], [6.97, 6.88, 33.79], [8.26, 5.18, 33.77], [6.96, 9.47, 32.25], [9.59, 6.02, 32.28], [8.26, 7.73, 32.3], [9.58, 8.59, 30.85], [6.92, 6.86, 30.81], [5.66, 5.17, 30.6], [9.38, 6.12, 29.27], [7.19, 9.42, 29.29], [8.21, 7.7, 29.47], [7.18, 4.28, 41.2], [9.36, 0.96, 41.2], [8.27, 2.62, 41.34], [9.57, 3.49, 39.82], [6.98, 1.75, 39.82], [5.71, 5.18, 39.91], [9.57, 0.89, 38.33], [6.97, 4.35, 38.33], [8.27, 2.62, 38.3], [6.98, 1.77, 36.79], [9.57, 3.46, 36.79], [8.27, 5.18, 36.81], [9.55, 0.93, 35.29], [6.99, 4.31, 35.29], [5.71, 2.62, 35.29], [9.55, 3.46, 33.8], [6.97, 1.77, 33.78], [8.27, 0.06, 33.77], [6.95, 4.3, 32.26], [9.58, 0.88, 32.23], [8.27, 2.6, 32.27], [9.63, 3.5, 30.87], [7.0, 1.75, 30.7], [5.72, 0.06, 30.69], [9.48, 1.14, 29.08], [7.14, 4.31, 29.32], [8.39, 2.75, 29.42], [2.06, 9.4, 41.2], [4.24, 6.08, 41.2], [3.15, 7.74, 41.34], [4.45, 8.61, 39.82], [1.86, 6.87, 39.82], [0.59, 0.06, 39.91], [4.45, 6.01, 38.33], [1.85, 9.47, 38.33], [3.15, 7.74, 38.3], [1.86, 6.89, 36.79], [4.45, 8.58, 36.79], [3.15, 0.06, 36.81], [4.43, 6.05, 35.29], [1.87, 9.43, 35.29], [0.59, 7.74, 35.29], [4.45, 8.58, 33.77], [1.86, 6.89, 33.78], [3.16, 5.19, 33.76], [1.85, 9.44, 32.23], [4.45, 6.0, 32.21], [3.19, 7.74, 32.24], [4.52, 8.56, 30.67], [1.87, 6.87, 30.76], [0.59, 5.21, 30.6], [4.27, 6.08, 28.86], [2.07, 9.38, 29.25], [3.12, 7.69, 29.32], [2.06, 4.28, 41.2], [4.24, 0.96, 41.2], [3.15, 2.62, 41.34], [4.45, 3.49, 39.82], [1.86, 1.75, 39.82], [0.59, 5.18, 39.91], [4.45, 0.89, 38.33], [1.85, 4.35, 38.33], [3.15, 2.62, 38.3], [1.86, 1.77, 36.79], [4.45, 3.46, 36.79], [3.15, 5.18, 36.81], [4.43, 0.93, 35.29], [1.87, 4.31, 35.29], [0.59, 2.62, 35.29], [4.46, 3.47, 33.78], [1.84, 1.76, 33.77], [3.15, 0.06, 33.76], [1.86, 4.35, 32.25], [4.47, 0.91, 32.27], [3.14, 2.62, 32.27], [4.43, 3.5, 30.77], [1.78, 1.75, 30.75], [0.54, 0.04, 30.54], [4.25, 0.97, 29.38], [2.07, 4.28, 29.23], [3.12, 2.61, 29.3]], "relaxed_positions_A": [[3.49, 2.33, 6.66], [5.06, 0.03, 6.7], [4.61, 1.43, 7.36], [4.05, 5.01, 7.8], [1.18, 4.82, 7.92], [3.74, 0.78, 8.66], [1.82, 2.1, 8.17], [3.84, 8.92, 7.92], [5.82, 2.28, 8.11], [2.65, 5.07, 8.6], [5.63, 8.19, 8.56], [9.8, 1.55, 8.56], [9.57, 5.41, 9.29], [5.77, 4.24, 8.91], [7.5, 6.41, 9.24], [8.19, 3.72, 8.92], [2.71, 3.66, 9.55], [2.65, 6.43, 9.47], [9.01, 2.44, 9.59], [6.51, 7.58, 9.77], [1.73, 1.22, 10.35], [3.14, 9.02, 10.18], [7.3, 8.87, 10.46], [8.12, 1.49, 10.58], [9.4, 9.43, 10.66], [5.98, 0.85, 10.6], [10.0, 3.43, 10.57], [5.53, 6.95, 10.93], [2.54, 0.01, 11.06], [5.63, 3.02, 11.04], [9.67, 7.29, 11.1], [1.87, 3.36, 11.57], [3.34, 6.97, 11.4], [3.84, 4.78, 11.83], [1.18, 5.47, 11.7], [1.36, 9.54, 11.98], [3.79, 0.63, 11.93], [0.01, 6.4, 12.33], [5.08, 3.88, 12.33], [8.9, 9.62, 12.71], [6.46, 0.61, 12.71], [9.02, 5.5, 12.94], [6.34, 4.73, 12.94], [6.85, 6.85, 13.16], [8.51, 3.39, 13.16], [0.61, 7.29, 13.55], [4.51, 2.95, 13.55], [7.68, 0.0, 13.61], [0.39, 3.17, 13.67], [4.73, 7.06, 13.67], [4.29, 0.83, 14.06], [0.83, 9.41, 14.06], [2.17, 1.34, 14.27], [2.95, 8.9, 14.27], [7.06, 9.02, 14.5], [8.29, 1.22, 14.5], [3.84, 7.68, 14.89], [1.28, 2.56, 14.89], [7.06, 6.34, 15.27], [8.29, 3.9, 15.27], [2.17, 3.78, 15.5], [2.95, 6.46, 15.5], [4.29, 4.29, 15.72], [0.83, 5.95, 15.72], [4.73, 8.29, 16.11], [0.39, 1.95, 16.11], [7.68, 5.12, 16.17], [0.61, 8.06, 16.23], [4.51, 2.17, 16.23], [6.85, 8.51, 16.62], [8.51, 1.73, 16.62], [9.02, 9.85, 16.83], [6.34, 0.39, 16.83], [6.46, 4.51, 17.06], [8.9, 5.73, 17.06], [5.12, 1.28, 17.45], [10.24, 8.96, 17.45], [3.78, 4.51, 17.83], [1.34, 5.73, 17.83], [3.9, 0.39, 18.06], [1.22, 9.85, 18.06], [1.73, 1.73, 18.28], [3.39, 8.51, 18.28], [5.73, 2.17, 18.67], [9.62, 8.06, 18.67], [2.56, 5.12, 18.73], [5.5, 8.29, 18.79], [9.85, 1.95, 18.79], [9.41, 5.95, 19.18], [5.95, 4.29, 19.18], [7.29, 6.46, 19.39], [8.06, 3.78, 19.39], [1.95, 3.9, 19.62], [3.17, 6.34, 19.62], [8.96, 2.56, 20.01], [6.4, 7.68, 20.01], [1.95, 1.22, 20.39], [3.17, 9.02, 20.39], [7.29, 8.9, 20.62], [8.06, 1.34, 20.62], [9.41, 9.41, 20.84], [5.95, 0.83, 20.84], [9.85, 3.17, 21.22], [5.5, 7.06, 21.22], [2.56, 0.0, 21.29], [5.73, 2.95, 21.35], [9.62, 7.29, 21.35], [1.73, 3.39, 21.74], [3.39, 6.85, 21.74], [3.9, 4.73, 21.95], [1.22, 5.5, 21.95], [1.34, 9.61, 22.14], [3.77, 0.56, 22.22], [0.03, 6.45, 22.55], [5.14, 3.85, 22.59], [8.9, 9.61, 22.97], [6.52, 0.89, 22.97], [9.23, 5.62, 23.51], [6.36, 4.73, 23.18], [6.63, 7.02, 23.78], [8.28, 3.35, 23.95], [0.77, 7.41, 23.66], [4.49, 2.87, 23.74], [7.72, 0.05, 23.87], [10.14, 3.69, 25.28], [4.52, 6.91, 24.28], [4.71, 0.82, 24.22], [0.99, 9.43, 24.35], [2.1, 2.43, 26.17], [2.56, 8.3, 25.41], [6.7, 9.21, 24.53], [8.34, 1.25, 24.74], [3.37, 6.89, 25.45], [0.65, 3.02, 26.58], [7.16, 6.61, 25.81], [7.19, 3.93, 25.69], [0.87, 4.29, 27.65], [2.36, 5.6, 25.24], [3.82, 3.64, 26.64], [0.24, 6.0, 25.5], [4.0, 6.59, 26.96], [9.98, 1.89, 27.29], [7.14, 5.24, 26.61], [10.17, 7.18, 27.66], [5.01, 9.19, 27.31], [6.35, 1.65, 27.23], [9.68, 8.65, 25.65], [5.96, 5.09, 27.8], [8.4, 5.12, 27.69], [9.95, 8.73, 27.22], [1.03, 9.61, 27.64], [8.82, 9.67, 28.01], [7.23, 9.37, 41.2], [9.4, 6.05, 41.2], [8.32, 7.71, 41.34], [9.62, 8.58, 39.82], [7.02, 6.84, 39.82], [5.76, 0.03, 39.91], [9.62, 5.98, 38.33], [7.02, 9.44, 38.33], [8.32, 7.71, 38.3], [7.02, 6.86, 36.79], [9.62, 8.55, 36.79], [8.32, 0.03, 36.81], [9.6, 6.01, 35.29], [7.04, 9.4, 35.29], [5.76, 7.71, 35.29], [9.61, 8.56, 33.79], [7.02, 6.84, 33.78], [8.32, 5.14, 33.75], [7.01, 9.43, 32.25], [9.65, 6.0, 32.27], [8.3, 7.69, 32.29], [9.61, 8.53, 30.85], [6.96, 6.85, 30.8], [5.73, 5.15, 30.59], [9.41, 6.09, 29.24], [7.14, 9.36, 29.26], [8.25, 7.7, 29.44], [7.23, 4.25, 41.2], [9.4, 0.93, 41.2], [8.32, 2.59, 41.34], [9.62, 3.46, 39.82], [7.02, 1.72, 39.82], [5.76, 5.15, 39.91], [9.62, 0.86, 38.33], [7.02, 4.32, 38.33], [8.32, 2.59, 38.3], [7.02, 1.74, 36.79], [9.62, 3.43, 36.79], [8.32, 5.15, 36.81], [9.6, 0.9, 35.29], [7.04, 4.28, 35.29], [5.76, 2.59, 35.29], [9.62, 3.44, 33.78], [7.02, 1.73, 33.76], [8.33, 0.03, 33.75], [7.0, 4.26, 32.26], [9.62, 0.85, 32.22], [8.33, 2.58, 32.27], [9.67, 3.45, 30.82], [7.07, 1.73, 30.69], [5.78, 0.03, 30.67], [9.58, 1.12, 29.0], [7.25, 4.31, 29.3], [8.42, 2.67, 29.37], [2.11, 9.37, 41.2], [4.29, 6.05, 41.2], [3.2, 7.71, 41.34], [4.5, 8.58, 39.82], [1.91, 6.84, 39.82], [0.64, 0.03, 39.91], [4.5, 5.98, 38.33], [1.9, 9.44, 38.33], [3.2, 7.71, 38.3], [1.9, 6.86, 36.79], [4.5, 8.55, 36.79], [3.2, 0.03, 36.81], [4.48, 6.01, 35.29], [1.92, 9.4, 35.29], [0.64, 7.71, 35.29], [4.51, 8.56, 33.74], [1.9, 6.85, 33.76], [3.2, 5.15, 33.75], [1.9, 9.39, 32.23], [4.49, 5.98, 32.2], [3.21, 7.7, 32.24], [4.54, 8.53, 30.69], [1.91, 6.86, 30.71], [0.63, 5.17, 30.54], [4.3, 6.07, 28.86], [2.13, 9.39, 29.24], [3.19, 7.69, 29.31], [2.11, 4.25, 41.2], [4.29, 0.93, 41.2], [3.2, 2.59, 41.34], [4.5, 3.46, 39.82], [1.91, 1.72, 39.82], [0.64, 5.15, 39.91], [4.5, 0.86, 38.33], [1.9, 4.32, 38.33], [3.2, 2.59, 38.3], [1.9, 1.74, 36.79], [4.5, 3.43, 36.79], [3.2, 5.15, 36.81], [4.48, 0.9, 35.29], [1.92, 4.28, 35.29], [0.64, 2.59, 35.29], [4.5, 3.45, 33.78], [1.9, 1.73, 33.75], [3.2, 0.03, 33.74], [1.91, 4.3, 32.21], [4.52, 0.9, 32.24], [3.2, 2.59, 32.26], [4.51, 3.48, 30.75], [1.83, 1.74, 30.73], [0.57, -0.01, 30.51], [4.32, 0.94, 29.36], [2.16, 4.26, 29.2], [3.2, 2.58, 29.34]], "largest_force_eV_per_A": 0.025}, "notes_on_the_results": {"warnings": ["Bi₄Si₃O₁₂'s bare levels, and so the dipole, are those of its partly filled plane, and may be far from a real surface's. So may the line-up, where the crystals hardly bond.", "The joined cell has rearranged, moving an atom of O in Bi₄Si₃O₁₂ by 2.4 Å, and another search could end elsewhere.", "The crystals have begun to react or mix, and the values include that. These atoms have lost at least half of their shortest bonds to their own crystal, and are bonded to the other: 2 Bi of Bi₄Si₃O₁₂ (from O to Ta).", "Alone, the slab of Bi₄Si₃O₁₂ has rearranged, moving an atom of O by 2.3 Å. Its bare levels are that slab's, and the work is measured against it.", "The comparison with measurements had no search of the whole zone, and took every spin–orbit shift from r²SCAN, so it doesn't test how the edges of Bi₄Si₃O₁₂ are found here."]}, "run_times": ["structure search with the learned potential PET-MAD and D3 (260 atoms): 1,116 s on 16 vCPUs (AMD EPYC).", "r²SCAN+rVV10 potentials and edges of a bulk crystal in our DFT code (38 atoms): 25 s on 16 vCPUs (AMD EPYC).", "HSE06 band edges of a bulk crystal in our DFT code (38 atoms): 42 s on 60 vCPUs (AMD EPYC).", "r²SCAN+rVV10 relaxation of a slab in our DFT code, 3 runs (108 to 260 atoms): 97 to 1,488 s each on 16 vCPUs (AMD EPYC).", "r²SCAN+rVV10 single point of a slab in our DFT code (260 atoms): 386 s on 60 vCPUs (AMD EPYC).", "r²SCAN+rVV10 single point of a slab in our DFT code, 2 runs (108 to 152 atoms): 71 to 318 s each on 16 vCPUs (AMD EPYC).", "HSE06 band edges of Bi₄Si₃O₁₂, at listed points and over the zone, in our DFT code (38 atoms): 83 s on 16 vCPUs (Intel Xeon).", "HSE06 band edges of Bi₄Si₃O₁₂ over the zone, without and with spin–orbit coupling, each started from r²SCAN, in our DFT code (38 atoms): 3,776 s on 16 vCPUs (Intel Xeon)."]}